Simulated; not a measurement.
{"property": "energy of a planar fault in a random alloy", "host": "Au", "host_structure": "fcc", "alloy": "Au(1−x)Pt(x) at x = 0.25", "fault": "midpoint of the slip by 1/6[1 1 -2] on (1 1 1)", "series": ["The midpoint of the slip by 1/6[1 1 -2] on (1 1 1) in fcc Au(1−x)Pt(x)"], "definition": "The energy is the excess over the same cell before it slips, for each unit of area. The midpoint lies at or near the top of the slip's barrier. It's the mean over six planes, each slipped in turn, with no atoms changing places, and so with no segregation. The alloy is taken as random, in the host's structure, and needn't be stable so.", "method": "r²SCAN, with plane waves and PAW, in a leaning periodic cell of 72 atoms with no vacuum, and one fault in its 14 Å. The cell is a special quasirandom one of our own making, with as many guests in each plane, annealed so that their pairs, and the changes in those on slipping, are near a random alloy's. Its volume and atoms were relaxed. After each slip the atoms and the cell's height relaxed again, with each atomic plane's centre held sideways. The plane waves faded out smoothly about a cutoff of 570 eV, with Gaussian smearing of 0.2 eV, and energies are taken to zero width. It was relaxed on 3×3×2 k-points, and its energy is on 5×5×4. The DFT code's search for lower electronic states ran on each final structure, on the coarser mesh, and included magnetic ones. PBEsol and RPBE repeated every slip as single points on r²SCAN's structures, at 330 and 330 eV. The structures were scaled by 0.990 for PBEsol and 1.018 for RPBE, which brings the pure host to that functional's own volume. There is no spin–orbit coupling, and no vibration or temperature. r²SCAN took 3 such cells, from different seeds, and the energy is their mean. The other methods took the first alone, and add r²SCAN's change from that to the mean. The details below are the first's.", "known_errors": "The energy of slip hasn't been checked against measurements. Denser k-meshes moved three metallic alloys' energies by about 2 mJ/m² or less, which is up to a third of a small one. Six pure metals in this short cell were within 3 mJ/m² of their own records, which is 16% for Ag. Dilute cells from different seeds can be alike, and then understate the error. ", "fault_energy_mJ_per_m2": {"r2SCAN": 121, "PBEsol": 138, "RPBE": 108}, "agreement": "The methods agree on the sign. They span 30, or 25% of their mean size.", "by_cell_r2SCAN_mJ_per_m2": [122, 122, 119], "by_slip_mJ_per_m2": {"r2SCAN": [134, 126, 118, 114, 122, 120], "PBEsol": [150, 143, 134, 131, 139, 136], "RPBE": [120, 113, 105, 101, 109, 105]}, "standard_deviation_of_single_slips_r2SCAN_mJ_per_m2": 6.8, "at_the_fault_r2SCAN": {"on_the_coarser_mesh_mJ_per_m2": 114, "expansion_along_the_normal_ang": 0.1, "bonds_across_a_plane": {"Au–Au": {"count": 14.7, "mean_ang": 2.873}, "Au–Pt": {"count": 9.8, "mean_ang": 2.868}, "Pt–Pt": {"count": 1.7, "mean_ang": 2.829}}}, "before_the_slip_r2SCAN": {"a_ang": 4.075, "a_over_the_host's": 0.9879, "bonds_in_the_cell": {"Au–Au": {"count": 243.0, "mean_ang": 2.891}, "Au–Pt": {"count": 162.0, "mean_ang": 2.875}, "Pt–Pt": {"count": 27.0, "mean_ang": 2.835}}, "mean_bader_charges_e": {"Au": 0.03, "Pt": -0.08}, "cell_ang": [[8.644, -4.99, 0.0], [0.0, 9.981, 0.0], [0.0, 0.0, 14.115]], "atoms_ang": ["Au 1.478 0.815 1.179", "Au 2.885 3.340 1.210", "Au 4.325 0.778 1.185", "Au 5.756 3.335 1.190", "Au 7.172 0.810 1.170", "Au 0.049 8.315 1.159", "Au 1.445 5.816 1.174", "Pt 2.921 -1.716 1.148", "Pt 4.338 5.830 1.196", "Pt 5.730 -1.731 1.146", "Au 7.214 -4.137 1.164", "Au -0.021 3.332 1.167", "Au 2.872 1.692 3.574", "Pt 4.318 4.201 3.508", "Au 5.753 1.693 3.542", "Au 7.214 4.169 3.516", "Au 0.014 6.616 3.541", "Au 1.477 -0.855 3.533", "Au 2.893 6.613 3.505", "Au 4.323 -0.844 3.519", "Pt 5.742 -3.349 3.476", "Au 7.164 -0.858 3.523", "Au -0.005 1.675 3.541", "Pt 1.430 4.131 3.543", "Au 0.012 0.005 5.895", "Pt 1.436 2.469 5.880", "Pt 2.888 0.013 5.903", "Au 4.310 2.498 5.880", "Pt 5.743 0.023 5.872", "Au 7.207 2.472 5.887", "Au 0.004 4.954 5.894", "Au 1.471 7.491 5.915", "Au 2.859 4.971 5.855", "Au 4.329 -2.444 5.866", "Au 5.758 5.017 5.849", "Au 7.185 -2.499 5.886", "Au 1.420 0.825 8.228", "Au 2.862 3.364 8.217", "Au 4.310 0.824 8.214", "Au 5.762 3.361 8.224", "Au 7.219 0.810 8.241", "Au 0.004 8.301 8.244", "Pt 1.475 5.848 8.252", "Pt 2.872 -1.652 8.222", "Au 4.323 5.871 8.229", "Au 5.770 -1.652 8.243", "Pt 7.196 -4.152 8.255", "Au 0.010 3.319 8.250", "Au 2.838 1.682 10.578", "Au 4.293 4.145 10.587", "Au 5.774 1.632 10.585", "Au 7.187 4.195 10.569", "Au 0.018 6.635 10.595", "Au 1.424 -0.810 10.586", "Au 2.876 6.672 10.599", "Au 4.320 -0.842 10.582", "Au 5.778 -3.294 10.627", "Pt 7.243 -0.853 10.605", "Pt -0.031 1.718 10.584", "Pt 1.427 4.168 10.548", "Au -0.008 0.044 12.907", "Au 1.428 2.516 12.915", "Au 2.887 -0.046 12.947", "Au 4.328 2.459 12.954", "Au 5.778 -0.065 12.926", "Au 7.230 2.520 12.935", "Au 0.016 5.008 12.913", "Pt 1.469 7.508 12.956", "Au 2.879 5.006 12.938", "Pt 4.314 -2.522 12.998", "Au 5.736 5.008 12.960", "Pt 7.196 -2.480 12.933"]}, "run_times": ["r²SCAN relaxation of the perfect crystal, in the DFT code (1 atoms): 12 s on 8 vCPUs (AMD EPYC).", "r²SCAN relaxation and single point of the perfect alloy, in the DFT code, 3 runs (72 atoms): 1,020 to 1,488 s each on 16 vCPUs (AMD EPYC, Intel Xeon).", "r²SCAN relaxation and single point of the alloy, slipped on one plane, in the DFT code, 18 runs (72 atoms): 851 to 3,892 s each on 16 vCPUs (AMD EPYC, AMD EPYC 9755, Intel Xeon).", "PBEsol search for the perfect crystal's volume, in the DFT code (1 atoms): 5 s on 8 vCPUs (AMD EPYC).", "PBEsol single points on r²SCAN's structures, in the DFT code, 7 runs (72 atoms): 287 to 639 s each on 16 vCPUs (Intel Xeon, Intel Xeon 6975P-C, Intel Xeon Platinum 8488C).", "RPBE search for the perfect crystal's volume, in the DFT code (1 atoms): 5 s on 8 vCPUs (AMD EPYC).", "RPBE single points on r²SCAN's structures, in the DFT code, 7 runs (72 atoms): 203 to 467 s each on 16 vCPUs (AMD EPYC, AMD EPYC 9755, AMD EPYC 9R45, Intel Xeon)."]}